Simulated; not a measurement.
{"material": "P-4m2 AlInP₂(100) [zincblende (110)] on Fd-3m Ge(110)", "family": "junctions of semiconductors and insulators", "design": {"substrate": "Ge", "film": "AlInP2", "fit": 1}, "method": "One abrupt interface between two stoichiometric slabs in vacuum, at 0 K, with the film strained to the substrate. Indices are on the axes of each space group's standard setting. Each crystal was relaxed beforehand in r²SCAN+rVV10 in VASP. The learned potential PET-MAD ranked its faces and endings, and with D3 chose the arrangement, and but for magnetic metals and some other magnets set the film's thinning and inner displacements and each slab's far face, which DFT holds as they are. r²SCAN+rVV10 in our DFT code (PAW, 480 eV, dipole correction) relaxed up to 6 Å on each side of the interface, and the same atoms of each slab alone, for up to three pairs of endings. The values are those of the pair with the highest work of separation less the cost of its two cuts, which is the potential's less what the bare slabs gain in DFT. Band edges are those of the unstrained bulk crystals in HSE06, plus any spin–orbit shift from r²SCAN in VASP, lined up by the atoms' potentials in each slab's middle, and followed to the interface along any field there.", "check_against_measurements": {"summary": "The valence offsets were compared with published measurements on 103 pairs, whatever face was measured, and the conduction offsets on 40, many of them derived from measured gaps. They were 0.91 and 0.93 eV off (root mean square). Half of the valence offsets were within 0.38 eV, but 19 missed by over 1 eV, and the worst by 3.9 eV. Sorted afterwards, those with a face that is said to be made neutral by a partly filled plane, or with a warning of a field, did no better than predicting no change, and those with a gap of over 6 eV were about 1.2 eV off. The work and the dipole are unchecked. About a fifth of the library was added after this comparison: most of its magnets, ordered alloys and semimetals, every crystal of over 24 atoms, and those with Pr, Nd or a noble gas.", "properties": {"valence offset": {"bar": "missed, with a mean error in a change of 0.92 eV, against a bar of 0.35 and 1.76 for predicting no change", "least_change_taken_as_resolved": "0.95 eV"}, "conduction offset": {"bar": "missed, with a mean error in a change of 0.70 eV, against a bar of 0.35 and 1.42 for predicting no change", "least_change_taken_as_resolved": "0.95 eV"}}}, "warnings": ["AlInP₂ is a small ordered cell, which stands for a crystal whose mixed atoms are usually disordered. Its gap and band edges may differ from a random one's by a few tenths of an eV.", "Nothing tests whether the two crystals would react, or whether this interface could be grown. Other faces, endings or oxygen contents can give very different values."], "caution": "Some of these results are doubtful; see the notes after them.", "substrate": {"formula": "Ge", "space_group": "Fd-3m", "lattice_lengths_A": [5.658, 5.658, 5.658], "face": "(110)", "cells_in_the_ending": 1, "outer_planes_before_relaxing": "Ge₂, Ge₂ at 2.0 Å", "hse06_gap_eV": 0.67, "r2scan_rvv10_gap_without_spin_orbit_coupling_eV": 0.44, "spin_orbit_coupling_included": true, "bare_ionisation_energy_eV": 4.73, "bare_electron_affinity_eV": 4.06}, "film": {"formula": "AlInP2", "space_group": "P-4m2", "lattice_lengths_A": [4.0, 4.0, 5.688], "face": "(100)", "cells_in_the_ending": 1, "outer_planes_before_relaxing": "AlP, InP at 2.0 Å", "note": "The lattice lengths are the unstrained crystal's, and the bare levels the strained film's.", "hse06_gap_eV": 2.19, "r2scan_rvv10_gap_without_spin_orbit_coupling_eV": 1.84, "spin_orbit_coupling_included": true, "bare_ionisation_energy_eV": 5.94, "bare_electron_affinity_eV": 3.75}, "fit": "1 cell of AlInP₂(100) on 1 of Ge(110), with [010] along [1-10], in 22.6 Å² and 44 atoms; the film is strained by +0.0% and −0.5% in the plane and +0.3% along its normal", "values": {"valence_offset_eV": -1.37, "conduction_offset_eV": 0.15, "work_of_separation_J_per_m2": 2.25, "shortest_distance_across_A": 2.36, "interface_dipole_eV": -0.16, "alignment": "between types I and II, as the two conduction edges are nearly level"}, "standard_errors": {}, "definitions": {"valence_offset_eV": "The film's valence edge less the substrate's.", "conduction_offset_eV": "The film's conduction edge less the substrate's.", "work_of_separation_J_per_m2": "The energy to part the interface into two relaxed slabs, with the film still strained.", "shortest_distance_across_A": "The shortest distance between an atom of the substrate and one of the film.", "interface_dipole_eV": "How far joining raises the film's levels against the substrate's, from where a common vacuum level puts them."}, "search": ["the learned potential PET-MAD, with D3's dispersion, relaxed 32 placings of 2 pairs of endings, and has a work of separation of 2.29 J/m² for this one", "Ge ends, before relaxing and in one cell of its face, in Ge₂, Ge₂ at 2.0 Å", "AlInP₂ ends, before relaxing and in one cell of its face, in AlP, InP at 2.0 Å", "AlInP₂'s indices are on its ordered cell's axes, and its (100) is the (110) face of its parent zincblende"], "other_endings": ["in the same DFT with AlInP₂ ending in InP, AlP at 2.0 Å, which ranks 0.17 J/m² behind: valence offset −1.20 eV, conduction offset +0.31 eV, dipole −0.16 eV and work of separation 2.08 J/m² (its joined cell's furthest atom, of In, moved 0.08 Å)"], "bonding": "shortest distance across 2.36 Å (P–Ge, the film's atom first); contacts within 1.17 times their covalent radii and 0.7 Å of both atoms' shortest: P–Ge 4.4 per nm² at 2.36 Å, Al–Ge 4.4 per nm² at 2.48 Å", "structure": {"cell_A": [[4.001, 0.0, 0.0], [0.0, 5.658, 0.0], [0.0, 0.0, 56.0]], "symbols": "Ge Ge Ge Ge Ge Ge Ge Ge Ge Ge Ge Ge Ge Ge Ge Ge Ge Ge Ge Ge Ge Ge H H In P Al P In P Al P In P Al P In P Al P In P Al P", "substrate_atoms": 24, "positions_from_the_learned_potential_A": [[2.0, 4.23, 8.56], [0.0, 2.85, 8.56], [0.0, 1.42, 10.54], [2.0, 0.0, 10.54], [2.0, 4.25, 12.54], [0.0, 2.83, 12.54], [0.0, 1.41, 14.54], [2.0, 5.66, 14.54], [2.0, 4.24, 16.54], [0.0, 2.83, 16.54], [0.0, 1.41, 18.54], [2.0, 0.0, 18.54], [2.0, 4.24, 20.54], [0.0, 2.83, 20.54], [0.0, 1.41, 22.54], [2.0, 5.66, 22.54], [2.0, 4.24, 24.54], [4.0, 2.82, 24.55], [4.0, 1.41, 26.54], [2.0, 5.64, 26.56], [2.0, 4.32, 28.62], [4.0, 2.9, 28.49], [2.0, 5.14, 7.32], [0.01, 1.94, 7.32], [3.99, 3.56, 48.1], [1.99, 4.89, 48.68], [1.99, 0.33, 46.59], [3.99, 1.62, 46.54], [3.99, 3.15, 44.49], [1.99, 4.71, 44.54], [1.99, 0.31, 42.52], [3.99, 1.59, 42.52], [3.98, 3.13, 40.51], [1.99, 4.68, 40.51], [1.99, 0.31, 38.51], [3.99, 1.59, 38.51], [3.98, 3.13, 36.5], [1.99, 4.68, 36.5], [1.99, 0.32, 34.53], [3.99, 1.6, 34.47], [3.99, 3.14, 32.46], [1.99, 4.69, 32.54], [1.99, 0.25, 30.52], [4.0, 1.57, 30.43]], "relaxed_positions_A": [[2.0, 4.23, 8.56], [0.0, 2.85, 8.56], [0.0, 1.42, 10.54], [2.0, 0.0, 10.54], [2.0, 4.25, 12.54], [0.0, 2.83, 12.54], [0.0, 1.41, 14.54], [2.0, 5.66, 14.54], [2.0, 4.24, 16.54], [0.0, 2.83, 16.54], [0.0, 1.41, 18.54], [2.0, 0.0, 18.54], [2.0, 4.24, 20.54], [0.0, 2.83, 20.54], [0.0, 1.41, 22.54], [2.0, 5.66, 22.54], [2.0, 4.25, 24.54], [4.0, 2.83, 24.54], [4.0, 1.41, 26.53], [2.0, 5.65, 26.55], [2.0, 4.32, 28.6], [4.0, 2.9, 28.48], [2.0, 5.14, 7.32], [0.01, 1.94, 7.32], [3.99, 3.55, 48.13], [2.0, 4.88, 48.71], [2.0, 0.33, 46.61], [4.0, 1.61, 46.56], [4.0, 3.15, 44.52], [2.0, 4.71, 44.57], [1.99, 0.3, 42.55], [3.99, 1.58, 42.55], [3.99, 3.13, 40.54], [1.99, 4.68, 40.54], [1.99, 0.3, 38.53], [3.99, 1.58, 38.53], [3.99, 3.13, 36.53], [1.99, 4.68, 36.53], [1.99, 0.31, 34.54], [3.99, 1.6, 34.5], [3.99, 3.13, 32.46], [1.99, 4.67, 32.55], [2.0, 0.24, 30.52], [4.0, 1.57, 30.44]], "largest_force_eV_per_A": 0.019}, "notes_on_the_results": {"known_limit": "Under AlInP₂(100), the ordered cell's planes have unlike shares of its two mixed elements, where a random alloy's are alike. So the bare levels and the values there belong to that ordering and ending, and needn't be the alloy's. Our DFT code often warns that a k-mesh, which is shifted off Γ, lacks the crystal's symmetry. For 107 bulk crystals with that warning, the HSE06 gaps were within 0.1 eV of VASP's. Its effect on the slabs is untested. A slab of diamond, Si, Ge or a Si–Ge alloy has its far face, away from the interface, capped with hydrogen, which the counts of atoms include."}, "run_times": ["structure search with the learned potential PET-MAD and D3 (44 atoms): 98 s on 16 vCPUs (AMD EPYC).", "r²SCAN+rVV10 potentials and edges of a bulk crystal in our DFT code, 2 runs (2 to 4 atoms): 3 to 5 s each on 16 vCPUs (AMD EPYC).", "HSE06 band edges of a bulk crystal in our DFT code, 2 runs (2 to 4 atoms): 4 to 7 s each on 16 vCPUs (AMD EPYC).", "r²SCAN+rVV10 relaxation of a slab in our DFT code, 5 runs (20 to 44 atoms): 18 to 59 s each on 16 vCPUs (AMD EPYC).", "r²SCAN+rVV10 single point of a slab in our DFT code, 5 runs (20 to 44 atoms): 11 to 52 s each on 16 vCPUs (AMD EPYC, Intel Xeon)."]}